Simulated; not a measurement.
{"property": "local vibrational modes of a defect", "host": "polar orthorhombic HfO₂", "formula": "HfO2", "defect": "C on a site of O paired with La on a site of Hf", "symbol": "C_O–La_Hf", "charge": "+1", "space_group_of_the_host": "Pca2_1", "series": ["Local modes of C on a site of O paired with another defect, in polar orthorhombic HfO₂", "Local modes of C_O–La_Hf in polar orthorhombic HfO₂, by charge", "Local modes of C_O–La_Hf(+1) across hosts"], "method": "Every value is calculated by DFT, and not measured, in the plane-wave PAW program VASP 6.6.1, and is in the meta-GGA r²SCAN unless it's under another method's name. The cell has 96 sites, on the lattice of r²SCAN in our DFT code, with one mean-value k-point, a cutoff of 500 eV and the PAW files C_GW_new, Hf_sv_GW, La_GW and O_GW_new. Its charge has a uniform background, and its forces no correction for that. Each run began with a rough one in PBEsol, from neutral atoms, whose mismatch in charge can set off a BRMIX warning there. The form and spin that it starts from were the lowest at this charge in HSE06, in a search of many sites, shapes and spins in our DFT code, on an earlier build, in which this charge is stable for some Fermi levels. That leaves out states whose carrier spreads into the host's bands. Such a search misses a lower form in about 4% of cases. r²SCAN relaxed that start, and moved the light atom (C#1) by ±0.02 Å along three axes. The other force constants began as the perfect supercell's in r²SCAN, with guessed springs for new bonds. Those that a local mode needs were then calculated, by further moves along it, until at least 95% of it lay along calculated moves. That analysis is by our own code. To compare methods, the screened hybrid HSE06 and the GGAs PBEsol and RPBE were each set to relax the defect in that cell, and to move it there along the highest of those modes, up to three (only the highest of a degenerate set), allowing for a small change in their shape. All keep that one lattice. Each method's own would change its values. There is no dispersion term, spin–orbit coupling, temperature or zero-point expansion of the lattice.", "lab_check": "For modes of heavier atoms, r²SCAN passed a check against 45 measured lines in semiconductors, with none in an oxide. It found no mode for one. Its harmonic values of the rest were 2.0% off on average and 9% at worst, and its changes between defects in one host were 8% off, with the right sign in 269 of the 270 that were over 3%. HSE06 was about 2% off, and PBEsol and RPBE 3 to 4% too low. Over both H and heavier atoms, 45 isotope shifts were 4.6% off. Most of the measured lines were read in abstracts, reviews and tables, and no mode in a gap of the host's bands was among them.", "known_error": "In 95 defects in oxides, nitrides and other crystals with wide gaps, a cell of about twice this size changed local modes by 0.5% on average and 2.6% at most, but for one that relaxed otherwise. A 2×2×2 k-mesh changed those of about 120 defects by 0.2% on average and 3% at most. Harder PAW files at 950 eV changed 115 defects' modes by 0.5% on average and 7% at most. Moving every atom changed three defects' by at most 0.2%. A mode near a band's edge can count as local in one cell and not in another, and one can be missed if it's weakly localised, above all in a gap, or if it lies mostly on a displaced neighbour. Under 1,000 cm⁻¹ HSE06's values, which come from its forces, are now and then rough. ", "definitions": "A local mode here lies outside the perfect crystal's phonon bands (over 1% above their top, or in a gap and 2.5% clear of them), and has at least 30% of its kinetic energy on the light atoms and their neighbours. The defect's other atoms may have modes of their own, which are given apart, and only where they were calculated and lie over 2% above the bands. The point group is that of the atoms within about 3 Å of the defect, to 0.05 Å. Modes that it makes degenerate are given as one, at their mean, since the cell's shape and its k-points can split them, and can lower the point group too. Wavenumbers are harmonic unless they're called anharmonic, and are for each element's commonest isotope. Whether a mode shows in infrared absorption or Raman scattering isn't calculated. A light atom's force constants and own wavenumbers are with every other atom held, along its three principal axes, and aren't lines of a spectrum. Its quartiles are those of the wavenumbers among which its kinetic energy along that axis is shared once all atoms move. Inside the host's bands these are rough, since they rest mostly on the perfect crystal's force constants, and are no sharp lines. A small v is a vacancy.", "notes": ["In the run with a net spin of 2 μB the energy stopped changing before the density was self-consistent, so that energy is rough."], "structure_in_r²SCAN": {"shape": "One C lies 0.99 Å from a 4-fold site of O, with 2 O at 1.50 to 1.51 Å, 3 Hf at 2.13 to 2.45 Å and 1 La at 2.77 Å. One La lies on a 7-fold site of Hf, with 7 O at 2.28 to 2.79 Å and 1 C at 2.77 Å. Those two atoms are 2.77 Å apart. Of the host's other atoms, these have drawn together: Hf–O from 3.25 to 2.44 Å.", "point_group": "C1", "atoms_Å": {"C#1": "0.000 0.000 0.000", "O#2": "0.503 1.411 0.006", "O#3": "0.010 -0.494 1.431", "Hf#4": "-1.709 0.959 0.846", "Hf#5": "1.567 -1.684 0.531", "Hf#6": "1.191 0.745 -2.009", "La#7": "-1.422 -1.615 -1.742"}, "largest_force_left_eV/Å": 0.01}, "electrons_in_r²SCAN": {"net_spin_μB": 0, "least_gap_within_one_spin_at_the_k_point_eV": 3.21, "energies_of_other_net_spins_above_it_unrelaxed_eV": {"2 μB": 3.06}}, "top_of_the_host's_phonon_bands_in_r²SCAN": "786 cm⁻¹, from the force constants of a perfect cell of 144 sites. Those lack the long-range field of the longest longitudinal optical waves, which may lie higher, or in a gap. Without that field a gap among the optical bands can also close, and a mode in it then isn't listed.", "local_modes": [{"r²SCAN_wavenumber_cm⁻¹": 874, "degeneracy": 1, "lies": "11% above the host's phonon bands", "shares_of_its_kinetic_energy": {"C#1": 0.66, "O#3": 0.15, "O#2": 0.14}, "moves_for_a_longest_of_1": {"C#1": "0.11 -0.56 -0.82", "O#2": "0.16 0.34 0.15", "O#3": "0.08 0.04 0.41"}, "changes_of_bonds_with_those_moves": {"C#1–O#2": 0.87, "C#1–O#3": 0.97, "C#1–Hf#4": 0.68, "C#1–Hf#5": -0.29, "C#1–Hf#6": -0.56, "C#1–La#7": -0.8}, "isotopes_in_r²SCAN": [{"change": "¹³C in place of ¹²C at C#1", "wavenumber_cm⁻¹": 852, "shift_cm⁻¹": -21.9}], "by_method_cm⁻¹": {"r²SCAN": 874, "HSE06": 915, "PBEsol": 872, "RPBE": 853}, "methods'_range_as_%_of_their_mean": 7.1}], "light_atoms_in_r²SCAN": [{"atom": "C#1", "neighbours_Å": {"O#2": 1.498, "O#3": 1.514, "Hf#4": 2.135, "Hf#5": 2.361, "Hf#6": 2.452, "La#7": 2.769}, "principal_axes": [{"axis": "-0.55 0.47 0.69", "force_constant_eV/Å²": 27.2, "own_wavenumber_cm⁻¹": 785, "quartiles_cm⁻¹": [760, 870, 870]}, {"axis": "0.83 0.29 0.47", "force_constant_eV/Å²": 19.5, "own_wavenumber_cm⁻¹": 665, "quartiles_cm⁻¹": [420, 760, 780]}, {"axis": "-0.02 -0.83 0.55", "force_constant_eV/Å²": 12.0, "own_wavenumber_cm⁻¹": 522, "quartiles_cm⁻¹": [220, 600, 650]}]}], "bonds_by_method_Å": {"mean from C#1 to O#2 and O#3": {"r²SCAN": 1.506, "HSE06": 1.484, "PBEsol": 1.493, "RPBE": 1.514}}, "host_crystal": {"primitive_cell_Å": ["0.0000 5.0301 0.0000", "0.0000 0.0000 5.0588", "5.2461 0.0000 0.0000"], "supercell_matrices": {"96 sites": [[0, 0, 2], [1, 2, 0], [-2, 0, 1]]}}, "run_times": ["r²SCAN relaxation, force constants and local modes, in VASP, in the small cell (96 atoms): 8,679 s on 16 vCPUs (AMD EPYC).", "HSE06 relaxation and displacements, in VASP, in the small cell (96 atoms): 10,131 s on 32 vCPUs (AMD EPYC).", "PBEsol relaxation and displacements, in VASP, in the small cell (96 atoms): 969 s on 16 vCPUs (AMD EPYC).", "RPBE relaxation and displacements, in VASP, in the small cell (96 atoms): 1,717 s on 16 vCPUs (Intel Xeon).", "r²SCAN single point at another spin, in VASP, in the small cell (96 atoms): 197 s on 32 vCPUs (AMD EPYC)."]}